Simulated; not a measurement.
{"film": "amorphous InGaZnO₄ of low density (4.75 g/cm³)", "defect": "one H in an oxygen vacancy", "series": "Single H atoms in oxygen vacancies in amorphous InGaZnO₄ of low density (4.75 g/cm³), from site to site", "method": "Plane-wave PAW DFT in our DFT code, at the one k-point (¼, ¼, ¼) and at the film's own fixed lattice. r²SCAN found the structures, with the middle of a smooth cutoff at 330 eV in the searches and then at 540 eV. HSE06, DD-PBE0 and HISS are single points at those structures, at 510 eV. DD-PBE0 has 1/ε∞ = 0.337 of exact exchange, by the film's calculated ε∞, and HISS is a double range-separated hybrid. An even number of electrons was relaxed without spin, and then tested for a lower magnetic state in r²SCAN, but in the hybrids only at saddles with a narrow gap. \"HSE06, relaxed\" is no single point, but has each structure converged again in HSE06. At each charge DFT relaxed starting structures about the site, and for a full shell that stayed there a learned potential proposed more. The lowest form at the site was taken, which needn't be the lowest in the cell. Where hops were searched, it then settled, step by step, into any lower minimum that it reaches with its electrons kept, either over less than 0.2 eV or, if that minimum is no hop away, by a way no higher than its lowest hop. Values are for the settled form unless they say otherwise. Only forms with the H on metal were searched, and a hydroxyl beside trapped electrons may lie lower. Further electrons count as the defect's if a metal within 4.2 Å of the H has a good share of them, so their trap may be a new bond beside it. Some starts at −1 moved metals or an O by 1 to 3 Å to make room for one, and how fast such a form arises is unknown. The learned potential followed up only the first round of those starts, and only where that gave a new or lower form. A hop moves an O or H by over 1.5 Å to another site, or changes what an H is bonded to. It keeps any trapped electrons at every minimum and saddle on its way, and in r²SCAN has a barrier back of at least 0.15 eV. Its barrier is r²SCAN's highest saddle over the start, with no zero-point energy or correction for images. Where it has several, those within 0.1 eV of that one were tested too, and some lower ones, as where its prefactor is large. Its rate adds the waiting time over any of them that lengthens the wait by a quarter or more in some method. An untested one may still be the slowest. A rate is along that one way, and counts no time in any minimum but the start. A hop's end may fall further. A single hop may be undone, so these aren't the activation energies of diffusion. Climbing-image nudged elastic bands (NEBs) ran towards the likeliest neighbouring minima. A saddle was sought at each hump, and any that converged was relaxed down both sides, until saddles, or NEBs with no hump, joined the two ends, or a few rounds had run. The lowest hops found are given, with each sort of end in turn. Rates are from harmonic transition-state theory with quantum modes and no thermal expansion, times Skodje and Truhlar's tunnelling factor for a parabolic barrier. A prefactor is one saddle's rate divided by exp(−barrier/kT), so it includes the zero-point energy, which the barrier leaves out. Every method's rate has r²SCAN's prefactor, in which any other mode within 15 cm⁻¹ of zero counts as 15. The modes are the whole cell's, at the lower cutoff. Structures and charges are r²SCAN's. In, Ga and Zn count as bonded to O within 2.65, 2.35 and 2.5 Å, and to H within 2.45, 2.2 and 2.25. A bond to O is broken or made if it passes that by 0.15 Å on both sides. Coordinates are in Å from the O, the vacant site, the H or the middle of two H.", "film's_making": "The film is modelled by 8 cubic, periodic and stoichiometric cells of 168 atoms, with no surface and no hydrogen of their own. A learned potential cooled each from a melt, at 10 K/ps from 1,900 to 700 K, in a swollen box that it then released, which left it less dense, with wider voids. r²SCAN relaxed the cells to zero pressure, though a cube keeps a shear stress of about 1 GPa, and aged them: it put a vacancy (neutral, and +2) or a proton at each O, or a hydride beside each metal atom, relaxed, undid that and relaxed again, and kept any form that was over 0.04 eV lower with no O–O or metal–metal bond. A wider search can still find lower ones. A sputtered or ALD film isn't made so, and its structure may differ.", "known_errors": "At 34 sites r²SCAN's search was repeated with twice the effort and another seed. Of their 50 lowest barriers, 37 stayed within 0.05 eV. The rest moved by a median of 24%, and three several-fold, mostly as the defect began in another form. At the full cutoff and with opposite finite differences, 12 hops' r²SCAN prefactors moved by 0.08 of a decade (root mean square; 20%), but the harmonic approximation itself wasn't tested. Converged again in cells eight times as large, in r²SCAN at the lower cutoff, 61 barriers moved by 0.10 eV (root mean square; 12% of their mean), and most where the defect rearranges the film widely. Nine more had saddles whose filled level lay over r²SCAN's conduction edge or within 0.3 eV of it, and at least four of those ionised. Even with their electrons kept at the defect, the nine fell by 25% on average (17% in HSE06 at those structures), and two by over 75%. At the same structures, 31 r²SCAN barriers differed in VASP by 0.05 eV (root mean square; 6%). Against the RPA at the same structures, 36 barriers of defects with H were on average 12% lower in r²SCAN, and 7 to 8% in HSE06 and DD-PBE0, while HISS's scattered by 12%. For 24 of bare vacancies, the root mean square difference was 5% in HSE06 and DD-PBE0, 10% in r²SCAN and 14% in HISS.", "lab_check": "We found no measured barrier or rate that is known to be this defect's, so these values are unchecked. Models of films' anneals and transistors' drift that were built on like calculations have missed their tests against measurements.", "cell": {"atoms": "In24 Ga24 Zn24 O96", "side_Å": 13.74, "film's_density_g/cm³": 4.75}, "site": "cell 7, site 149 (InGaZn), an O that was chosen at random, apart from its cell's others", "charges": [{"charge": "+1", "start": {"vacant_O_site_in_the_perfect_film": {"its_metals_(and_how_many_O_each_has)": "Ga at 1.86 Å (4 O), Zn at 1.96 Å (4 O), In at 2.02 Å (4 O)", "Bader_charge_e": -1.29, "electron's_potential_energy_over_the_mean_at_O_eV": -0.36}, "hydrogen_is": "H on metal", "hydrogen": [{"nearest_O_Å": 2.773, "its_metals": "Zn at 1.74 Å (3 O), In at 1.77 Å (3 O)", "Bader_charge_e": -0.37}]}, "search": "36 relaxations at neighbouring places, 30 NEBs and 44 saddles", "hops": [{"hop": "from H on metal to a hydroxyl", "saddles_on_the_way": 1, "H_moves_Å": [2.13], "film's_change": {"furthest_move": "Zn by 0.34 Å"}, "saddle": {"its_unstable_mode_moves_most": "H", "hydrogen": [{"nearest_O_Å": 1.571, "its_metals": "In at 2.04 Å (3 O), Zn at 2.25 Å (3 O)", "Bader_charge_e": 0.03}], "atoms_within_3.5_Å_of_the_moving_H_xyz": "H 0.00 0.00 0.00; O 0.88 1.30 0.13; In -0.80 -1.54 -1.07; Zn -1.02 -1.05 1.71; O -0.65 0.59 2.57; Ga 0.12 2.76 -0.67; In 1.12 1.67 2.32; O -0.33 -0.93 -2.99; Zn 2.89 1.39 -0.03; O -0.54 2.31 -2.28", "imaginary_wavenumber_cm⁻¹": 1152}, "end": {"hydrogen_is": "a hydroxyl", "hydrogen": [{"nearest_O_Å": 0.973, "next_O_Å": 2.78, "between_those_O_Å": 2.89, "nearest_O's_metals": "Ga at 1.88 Å (4 O), Zn at 2.07 Å (4 O), In at 2.31 Å (5 O)", "Bader_charge_e": 0.59}], "trapped_electrons": {"of_the_highest_filled_level": "In with 3 O has 24% (and gains 0.83 e), Zn with 3 O has 16% (and gains 0.33 e)", "closest_of_those_metals": "In–Zn at 2.63 Å, against 3.33 in the perfect film"}}, "end_over_the_start_eV": {"r²SCAN": -0.43, "HSE06": -0.47, "DD-PBE0": -0.4, "HISS": -0.34, "HSE06, relaxed": -0.47}, "barrier_eV": {"r²SCAN": 0.86, "HSE06": 0.91, "DD-PBE0": 1.06, "HISS": 1.17, "HSE06, relaxed": 0.92}, "barrier's_range_across_methods": {"eV": 0.3, "percent_of_their_mean": 31}, "zero-point_change_eV": -0.1, "rates": {"100 °C": {"prefactor_THz": 250.0, "log10_of_the_rate_per_second": {"r²SCAN": 2.7, "HSE06": 2.0, "DD-PBE0": 0.1, "HISS": -1.4, "HSE06, relaxed": 2.0}, "range_in_decades": 4.1, "H's_rate_over_D's": 3.6}, "250 °C": {"prefactor_THz": 80.0, "log10_of_the_rate_per_second": {"r²SCAN": 5.6, "HSE06": 5.1, "DD-PBE0": 3.7, "HISS": 2.7, "HSE06, relaxed": 5.0}, "range_in_decades": 2.9, "H's_rate_over_D's": 2.2}, "400 °C": {"prefactor_THz": 50.0, "log10_of_the_rate_per_second": {"r²SCAN": 7.2, "HSE06": 6.8, "DD-PBE0": 5.8, "HISS": 5.0, "HSE06, relaxed": 6.8}, "range_in_decades": 2.3, "H's_rate_over_D's": 1.8}}}, {"hop": "from H on metal to a hydroxyl", "saddles_on_the_way": 1, "H_moves_Å": [2.27], "film's_change": {"furthest_move": "Zn by 0.62 Å", "move_over_0.5_Å": "1 Zn"}, "saddle": {"its_unstable_mode_moves_most": "H", "hydrogen": [{"nearest_O_Å": 1.487, "its_metals": "Zn at 1.80 Å (3 O), In at 2.03 Å (3 O)", "Bader_charge_e": 0.0}], "atoms_within_3.5_Å_of_the_moving_H_xyz": "H 0.00 0.00 0.00; O -0.77 -0.15 1.26; Zn 1.34 0.25 1.18; In 1.04 -0.34 -1.71; In -2.31 -1.67 0.67; O 1.82 -1.43 1.98; O -0.55 -2.92 0.95; O 1.60 1.95 1.85; O 1.57 -2.41 -1.26; In -2.25 1.26 1.96; O -2.07 -2.18 -1.27; O -2.20 2.44 0.26; O -0.39 -1.02 -3.13; In -0.24 -1.78 2.84; Zn -0.39 -3.18 -1.04; O -2.32 0.90 -2.33", "imaginary_wavenumber_cm⁻¹": 1153}, "end": {"hydrogen_is": "a hydroxyl", "hydrogen": [{"nearest_O_Å": 0.972, "next_O_Å": 2.69, "between_those_O_Å": 3.02, "nearest_O's_metals": "In at 2.18 Å (5 O), In at 2.29 Å (5 O), In at 2.36 Å (6 O)", "Bader_charge_e": 0.56}], "trapped_electrons": {"of_the_highest_filled_level": "In with 3 O has 20% (and gains 0.75 e), Zn with 2 O has 16% (and gains 0.40 e)", "closest_of_those_metals": "In–Zn at 2.63 Å, against 3.33 in the perfect film"}}, "end_over_the_start_eV": {"r²SCAN": -0.18, "HSE06": -0.21, "DD-PBE0": -0.12, "HISS": -0.04, "HSE06, relaxed": -0.21}, "barrier_eV": {"r²SCAN": 1.02, "HSE06": 1.1, "DD-PBE0": 1.22, "HISS": 1.34, "HSE06, relaxed": 1.1}, "barrier's_range_across_methods": {"eV": 0.31, "percent_of_their_mean": 27}, "zero-point_change_eV": -0.08, "rates": {"100 °C": {"prefactor_THz": 310.0, "log10_of_the_rate_per_second": {"r²SCAN": 0.7, "HSE06": -0.4, "DD-PBE0": -2.0, "HISS": -3.5, "HSE06, relaxed": -0.4}, "range_in_decades": 4.2, "H's_rate_over_D's": 3.2}, "250 °C": {"prefactor_THz": 120.0, "log10_of_the_rate_per_second": {"r²SCAN": 4.2, "HSE06": 3.4, "DD-PBE0": 2.3, "HISS": 1.2, "HSE06, relaxed": 3.4}, "range_in_decades": 3.0, "H's_rate_over_D's": 2.1}, "400 °C": {"prefactor_THz": 78.0, "log10_of_the_rate_per_second": {"r²SCAN": 6.2, "HSE06": 5.6, "DD-PBE0": 4.7, "HISS": 3.9, "HSE06, relaxed": 5.6}, "range_in_decades": 2.3, "H's_rate_over_D's": 1.8}}}, {"hop": "from H on metal to a hydroxyl", "saddles_on_the_way": 1, "H_moves_Å": [1.43], "film's_change": {"furthest_move": "O by 1.82 Å", "move_over_0.5_Å": "4 O, 1 Ga and 1 In", "bonds_broken": "1 In–O and 1 Ga–O", "bonds_made": "1 In–O, 1 Ga–O and 1 Zn–O"}, "saddle": {"its_unstable_mode_moves_most": "H", "hydrogen": [{"nearest_O_Å": 1.484, "its_metals": "In at 2.04 Å (3 O), Zn at 2.15 Å (3 O)", "Bader_charge_e": 0.03}], "atoms_within_3.5_Å_of_the_moving_H_xyz": "H 0.00 0.00 0.00; O 0.83 1.23 0.12; In -0.88 -1.42 -1.17; Zn -1.11 -0.90 1.61; Ga -0.37 2.43 -0.42; O -0.72 0.76 2.44; In 1.14 1.75 2.31; O -0.39 -0.71 -3.06; Zn 2.86 1.64 -0.12; O -0.59 2.49 -2.20", "imaginary_wavenumber_cm⁻¹": 1170}, "end": {"hydrogen_is": "a hydroxyl", "hydrogen": [{"nearest_O_Å": 0.971, "next_O_Å": 2.87, "between_those_O_Å": 2.82, "nearest_O's_metals": "Ga at 1.88 Å (4 O), In at 2.30 Å (6 O), Zn at 2.38 Å (5 O)", "Bader_charge_e": 0.54}], "trapped_electrons": {"of_the_highest_filled_level": "In with 3 O has 21% (and gains 0.80 e), Zn with 3 O has 15% (and gains 0.32 e)", "closest_of_those_metals": "In–Zn at 2.64 Å, against 3.33 in the perfect film"}}, "end_over_the_start_eV": {"r²SCAN": -0.78, "HSE06": -0.92, "DD-PBE0": -0.88, "HISS": -0.8, "HSE06, relaxed": -0.91}, "barrier_eV": {"r²SCAN": 1.04, "HSE06": 1.06, "DD-PBE0": 1.23, "HISS": 1.35, "HSE06, relaxed": 1.06}, "barrier's_range_across_methods": {"eV": 0.31, "percent_of_their_mean": 27}, "zero-point_change_eV": -0.1, "rates": {"100 °C": {"prefactor_THz": 1400.0, "log10_of_the_rate_per_second": {"r²SCAN": 1.1, "HSE06": 0.8, "DD-PBE0": -1.5, "HISS": -3.0, "HSE06, relaxed": 0.7}, "range_in_decades": 4.1, "H's_rate_over_D's": 3.6}, "250 °C": {"prefactor_THz": 430.0, "log10_of_the_rate_per_second": {"r²SCAN": 4.6, "HSE06": 4.4, "DD-PBE0": 2.8, "HISS": 1.7, "HSE06, relaxed": 4.4}, "range_in_decades": 3.0, "H's_rate_over_D's": 2.2}, "400 °C": {"prefactor_THz": 270.0, "log10_of_the_rate_per_second": {"r²SCAN": 6.7, "HSE06": 6.5, "DD-PBE0": 5.2, "HISS": 4.4, "HSE06, relaxed": 6.5}, "range_in_decades": 2.3, "H's_rate_over_D's": 1.8}}}]}], "note_on_the_runs": "A run of rough relaxations has up to four, with the time of all and the steps of the longest.", "run_times": ["rough r²SCAN relaxations of a search, in our DFT code, 9 runs (168 atoms): 381 to 860 s each on 8 vCPUs (AMD EPYC, Intel Xeon).", "rough r²SCAN bands, with their saddles and descents, in our DFT code, 30 runs (168 atoms): 230 to 2,255 s each on 8 vCPUs (AMD EPYC).", "r²SCAN saddle search and single point, in our DFT code, 3 runs (168 atoms): 353 to 375 s each on 8 vCPUs (AMD EPYC).", "single points in HSE06, DD-PBE0, HISS, with the search for lower states, in our DFT code, 2 runs (168 atoms): 44 to 53 s each on one H100.", "HSE06 saddle search and single point, in our DFT code, 2 runs (168 atoms): 40 to 63 s each on one H200.", "r²SCAN relaxation and single point, in our DFT code, 3 runs (168 atoms): 272 to 346 s each on 8 vCPUs (AMD EPYC).", "HSE06 relaxation and single point, in our DFT code, 2 runs (168 atoms): 24 to 29 s each on one H200.", "the whole cell's rough r²SCAN force constants, by finite differences, in our DFT code, 4 runs (168 atoms): 192 to 216 s each on one H200.", "single points in HSE06, DD-PBE0, HISS, with the search for lower states, in our DFT code, 4 runs (168 atoms): 43 to 56 s each on one H200.", "HSE06 relaxation and single point, in our DFT code (168 atoms): 33 s on one H100.", "HSE06 saddle search and single point, in our DFT code (168 atoms): 41 s on one H100."]}